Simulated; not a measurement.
{"formula": "Bi3P", "space_group": "R3m", "property": "Bader charges", "method": {"name": "r²SCAN+rVV10, with Bader's analysis of the density", "program": "our DFT code", "known_error": "In our tests on over 100 crystals, our DFT code's and VASP's mean charges of an element differed by 0.01 e in the median, and by about 0.3 e at most, in perchlorates, where our DFT code's match a calculation with all the electrons."}, "notes": ["Sites are numbered by element in the order of the structure's list, and are given only where an element's atoms differ by 0.05 e or more.", "A Bader charge is not an oxidation state: in a salt it's usually smaller, and in an alloy it also counts how the atoms share the space.", "Our own script averages the atoms' charges, and gives any maximum of the density on a bond between two like atoms of a non-metal or metalloid to those atoms.", "Electrons between the atoms, as in an electride, count as an atom's unless the density has a maximum there.", "The values leave out spin–orbit coupling."], "structure": {"cell": {"a": 4.281, "c": 22.954}, "sites": [["Bi", "3a", 0, 0, 0], ["Bi", "3a", 0, 0, 0.2225], ["Bi", "3a", 0, 0, 0.4802], ["P", "3a", 0, 0, 0.7225]], "relaxed_in": "r²SCAN+rVV10", "starting_structure": "a guess, made by putting other elements into another crystal's structure, and relaxing or resizing it with learned potentials"}, "values": {"mean_charges_e": {"Bi": 0.23, "P": -0.7}, "charges_of_unlike_sites_e": {"Bi1": 0.56, "Bi2": -0.15, "Bi3": 0.29}, "mean_basin_volumes_Å3": {"Bi": 31.7, "P": 26.4}}, "ground_state": {"method": "r²SCAN+rVV10", "program": "our DFT code", "energy_above_hull_meV_per_atom": 99, "magnetic_order": "none"}, "run_times": {"this_property": ["Our DFT code, r²SCAN+rVV10 single point with Bader charges (4 atoms, 2,048 k-points): 46 s on 4 vCPUs (Intel Xeon)."]}}